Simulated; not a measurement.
{"series": "Single impacts of He at 25 eV on amorphous Si₃N₄, along the normal, aimed at point 1 of an evenly scattered sequence", "what_changes": "the surface's ending or coverage, and with it the atoms at the aim", "about": "These values are gathered from the members' own records, and the series may have further members that aren't given here. A pair of members is compared in the methods that have both. The methods disagree on it if two put it in opposite orders, each by more than any stated margin, and it's otherwise too close to tell if one is within that margin. Signs are counted likewise. A percentage is null where the mean size is within the margin. Agreement between methods doesn't show that they're right.", "quantities": [{"quantity": "the share of its energy that the projectile takes away, in %", "methods_and_checks": ["Each value is from one trajectory of a neutral atom into a slab at rest, by Born–Oppenheimer dynamics in VASP in the functional that is named. It hasn't been checked against measurements. The periodic cells are small, which can change what leaves and the damage. Such cells were tested against much larger ones with Ar, on a learned potential. Where either cell lost an atom off its top, both lost as many in about 70%. The counts of broken bonds differed by 28% of their mean. Bonds are judged by distance."], "members": [{"member": "a rearranged form of amorphous Si₃N₄ with F and NH", "note": "In r²SCAN: The He is reflected, and keeps 13.57 eV (54.3% of its energy). Nothing else leaves within 132 fs. No bond is left broken or new.", "r²SCAN": 54.3}, {"member": "a rearranged form of amorphous Si₃N₄ with NH₂ and NH", "note": "In r²SCAN: The He is reflected, and keeps 13.65 eV (54.6% of its energy). Nothing else leaves within 116 fs. No bond is left broken or new. Its own record lists a doubt.", "r²SCAN": 54.6}]}, {"quantity": "the projectile's greatest depth beneath the top layer of Si atoms, in Å", "methods_and_checks": ["Each value is from one trajectory of a neutral atom into a slab at rest, by Born–Oppenheimer dynamics in VASP in the functional that is named. It hasn't been checked against measurements. That layer's height is the one above which the slab at rest has about one such atom per 30 Å²."], "members": [{"member": "a rearranged form of amorphous Si₃N₄ with F and NH", "note": "Its highest Si, which is bonded to 3 N and 1 F, lies 0.5 Å above that layer, and its highest atom of any kind 2.0 Å.", "r²SCAN": 0.68}, {"member": "a rearranged form of amorphous Si₃N₄ with NH₂ and NH", "note": "Its highest Si, which is bonded to 4 N, lies 1.3 Å above that layer, and its highest atom of any kind 3.6 Å. Its own record lists a doubt.", "r²SCAN": 1.73}]}, {"quantity": "the greatest kinetic energy of any of the slab's atoms, in eV", "methods_and_checks": ["Each value is from one trajectory of a neutral atom into a slab at rest, by Born–Oppenheimer dynamics in VASP in the functional that is named. It hasn't been checked against measurements."], "members": [{"member": "a rearranged form of amorphous Si₃N₄ with F and NH", "r²SCAN": 1.73}, {"member": "a rearranged form of amorphous Si₃N₄ with NH₂ and NH", "note": "Its own record lists a doubt.", "r²SCAN": 2.88}]}, {"quantity": "the potential energy at the step with the greatest force on the projectile, in eV", "methods_and_checks": ["Single points in VASP on structures from one r²SCAN trajectory for each member, counted from the slab at rest and the projectile far away. All the methods share those structures, and what an impact leaves is partly chance, so their agreement doesn't make a jump between members a trend. No such energy has been checked against a measurement."], "members": [{"member": "a rearranged form of amorphous Si₃N₄ with F and NH", "r²SCAN": 13.86, "r²SCAN+rVV10": 13.83, "PBEsol": 13.52, "RPBE": 14.24, "HSE06": 13.75}, {"member": "a rearranged form of amorphous Si₃N₄ with NH₂ and NH", "note": "Its own record lists a doubt.", "r²SCAN": 13.87, "r²SCAN+rVV10": 13.83, "PBEsol": 13.83, "RPBE": 14.48}], "agreement": {"margin": 0.2, "all methods": {"on_each_member's_sign": {"agree": 2, "disagree": 0}, "on_each_pair's_order": {"agree": 0, "disagree": 0, "too_close_to_tell": 1}}, "r²SCAN+rVV10 against r²SCAN": {"on_each_member's_sign": {"agree": 2, "disagree": 0}, "on_each_pair's_order": {"agree": 0, "disagree": 0, "too_close_to_tell": 1}, "mean_difference": -0.035, "mean_absolute_difference_as_percent_of_the_mean_size": 0.3, "mean_absolute_difference_in_changes_between_members_as_percent_of_their_mean_size": null}, "PBEsol against r²SCAN": {"on_each_member's_sign": {"agree": 2, "disagree": 0}, "on_each_pair's_order": {"agree": 0, "disagree": 0, "too_close_to_tell": 1}, "mean_difference": -0.19, "mean_absolute_difference_as_percent_of_the_mean_size": 1.4, "mean_absolute_difference_in_changes_between_members_as_percent_of_their_mean_size": null}, "RPBE against r²SCAN": {"on_each_member's_sign": {"agree": 2, "disagree": 0}, "on_each_pair's_order": {"agree": 0, "disagree": 0, "too_close_to_tell": 1}, "mean_difference": 0.495, "mean_absolute_difference_as_percent_of_the_mean_size": 3.6, "mean_absolute_difference_in_changes_between_members_as_percent_of_their_mean_size": null}}}]}